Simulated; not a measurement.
{"series": "Thermal ALD from Ru(acac)2(CO)2 and Al(CH3CH(CH2)CH3)3", "what_changes": "the film or its face", "about": "These values are gathered from the members' own records, and the series may have further members that aren't given here. A pair of members is compared in the methods that have both. The methods disagree on it if two put it in opposite orders, each by more than any stated margin, and it's otherwise too close to tell if one is within that margin. Signs are counted likewise. A percentage is null where the mean size is within the margin. Agreement between methods doesn't show that they're right.", "quantities": [{"quantity": "the lowest temperature at which one dose of the precursor by itself leaves a C atom a nm² in broken ligands, in K", "methods_and_checks": ["Our own mean-field simulations of thermal ALD on one face of the film, every 25 °C from 50 to 650 °C, with rate constants from plane-wave DFT: rev-vdW-DF2's structures and vibrations, and each functional's single points. Doses are 10 Pa of the precursor for 2 s and 100 Pa of each co-reactant for 10 s. optB88-vdW is close kin to rev-vdW-DF2, and RPBE has no dispersion, which can give a molecule a false barrier to landing. The model has only the film's own surface and buries free carbon only where a quantity says so, so it can miss the decomposition that ends a real window. It assumes that by-products never return, so that an uphill cycle can run, that a dose of Si or B limits itself, and that just one layer of a compound film can react in a cycle, and mixes freely. It also assumes that H and a co-reactant's own species don't crowd the precursor's, though in DFT's layers they do. Many windows rest on that, so a note gives rev-vdW-DF2's value with shared crowding where it differs. Each cycle has its own list of steps, whose choice can change a carbon-bearing precursor's growth hundreds of times, and decide whether there is any. A full layer can jam, since a step's products need their whole size in it, which can give a false lack of growth. Growth can be very sensitive to those sizes: making one residue 7% smaller cut one cycle's a hundredfold, and giving fragments that differ only in H their own sizes, in place of one, moved some onsets by over 200 K, in several functionals alike. Growth counts as the film's where it's near its composition, the precursor doesn't go on depositing with its residues, and no one foreign solid stays favoured, with over one atom a nm² of its foreign elements on the face, through all the doses (in unlimited growth, the precursor's) of the last cycle, or of most of the last ones where they swing. One usually is after some dose, so a real film may be impure. Growth doesn't count as self-limited where a longer dose of the precursor, or of a co-reactant with Al or Zn, was found to raise the deposit steeply, to several layers. All four functionals put every checked deposition from a halide, a carbonyl or RuO4 too far uphill, by about half of its enthalpy's mean size, so a lack of growth, or etching, may be false even where they agree. This model missed our pass mark against published processes (70% of each outcome right, and temperatures within 50 K, better than guessing their median and 75% in order). So did an earlier version, whose cases guided its changes. It ran at its own doses, on flat faces, and is fitted to no case, but wasn't built blind to any. Growth counted, self-limited or not, at any temperature that the paper tried, unless one foreign solid stayed favoured. The figures are rev-vdW-DF2's. Its new cases are too few for a pass. Of 6 processes that grew the metal, it grew it in 3, but all of those are just old cases with one more dose. In 6 that grew an oxide or a nitride, it grew no metal, but nothing else either. For 7 precursors, its temperatures of decomposition were a mean 219 K from the published ones (42% of the absolute temperature; +162 K with its sign), or 120 K (23%; +40 K) if their carbon can become graphite, against 85 K for guessing their median. Many of the published ones are only upper bounds, and one is disputed. On the old cases, which are no test of the changes, it grew the metal in 19 of the 24 that did (RPBE in 4, and rev-vdW-DF2 in 2 if every adsorbate crowds every other), and wrongly in 3 of the 11 that didn't. It was off by 78 K (16%; +58 K) in 18 lowest reported temperatures of growth, against 47 K for guessing, and by 267 K (50%; +255 K) in 8 of decomposition, or 126 K (24%; +37 K) with graphite, against 86 K. Temperatures outside 50 to 650 °C count as those ends, and without graphite 9 of the 15 precursors didn't decompose below 650 °C. Most of the processes that grew the metal burn the ligands of Ru, Rh or Ir, and none confirms the model's growth from a chloride, or of a silicide or an aluminide. The model also missed our pass mark on published processes for Co, Cu, Ni, Pt, W and four nitrides, with no silicide or aluminide among them. They were listed beforehand, but the model was then changed after runs on closely related cycles, and a few weren't calculated. In rev-vdW-DF2 it grew the metal in 13 of 15 that did (7 if every adsorbate crowds every other, and 4 in RPBE), though two of those were only a Cu precursor's own decomposition. The count stayed at 13 until more of nitrogen's steps were added, which made it 14, but that came after these results had been seen, so the gain is no test. It grew the metal in just 2 of 12 more that had been set aside as poorer tests. It grew a conducting nitride in 2 of 10 that did, and only from 450 °C. Of 28 that gave an oxide, another nitride or nothing, it wrongly grew the conductor in 11 (4 with that crowding), and nothing in 14. With O₂ or O₃ as the only co-reactant, all 12 processes of Co, Cu, Ni and W really gave oxides, but it gave the metal in 7. It was off by a mean 122 K (23% of the absolute temperature; +89 K with its sign) in 11 lowest reported temperatures of growth, most of all on the nitrides, against 79 K for guessing their median. In 11 temperatures of decomposition, many only bounds and none on Cu or Ni, it was off by 264 K (51%; +264 K), or 135 K (26%; +84 K) with graphite, against 66 K. Those figures count as 650 °C the 2 that didn't grow below that, and the 7 that didn't decompose (1 with graphite)."], "members": [{"member": "RuAl(100)", "note": "Perhaps lower in rev-vdW-DF2, r²SCAN+rVV10, optB88-vdW and RPBE. As the precursor lands, a ligand already lets go of much of its hold on the metal, so its binding includes that, and its first barriers aren't those of the whole molecule. Whether a search finds such a form is partly chance, and can make similar precursors' binding differ by over 2 eV. The precursor's carbon has no sink in the model's main runs, so any that stays shuts the face, and limits the growth by assumption. A lack of deposition by the precursor alone, or a window's upper end, is therefore no sign that it's stable. In the other limit, if its carbon can also become graphite with no barrier, which may be too easy, the precursor alone still stops up to 650 °C in rev-vdW-DF2. Other residues, or fragments that don't reach bare C, can still shut the face, so that is no sign of stability either.", "rev-vdW-DF2": 323.0, "r²SCAN+rVV10": 323.0, "optB88-vdW": 323.0, "RPBE": 323.0}, {"member": "RuAl(110)", "note": "None up to 923 K in RPBE. Perhaps lower in rev-vdW-DF2, r²SCAN+rVV10 and optB88-vdW. The precursor's carbon has no sink in the model's main runs, so any that stays shuts the face, and limits the growth by assumption. A lack of deposition by the precursor alone, or a window's upper end, is therefore no sign that it's stable. In the other limit, if its carbon can also become graphite with no barrier, which may be too easy, the precursor alone first goes on depositing at 450 °C in rev-vdW-DF2. Only bare C atoms and chains become graphite, so any other fragments can jam the face, and delay that by over 100 K.", "rev-vdW-DF2": 323.0, "r²SCAN+rVV10": 323.0, "optB88-vdW": 323.0}], "agreement": {"margin": 25.0, "all methods but RPBE": {"on_each_member's_sign": {"agree": 2, "disagree": 0}, "on_each_pair's_order": {"agree": 0, "disagree": 0, "too_close_to_tell": 1}}, "all methods": {"on_each_member's_sign": {"agree": 2, "disagree": 0}, "on_each_pair's_order": {"agree": 0, "disagree": 0, "too_close_to_tell": 1}}, "r²SCAN+rVV10 against rev-vdW-DF2": {"on_each_member's_sign": {"agree": 2, "disagree": 0}, "on_each_pair's_order": {"agree": 0, "disagree": 0, "too_close_to_tell": 1}, "mean_difference": 0.0, "mean_absolute_difference_as_percent_of_the_mean_size": 0.0, "mean_absolute_difference_in_changes_between_members_as_percent_of_their_mean_size": null}, "optB88-vdW against rev-vdW-DF2": {"on_each_member's_sign": {"agree": 2, "disagree": 0}, "on_each_pair's_order": {"agree": 0, "disagree": 0, "too_close_to_tell": 1}, "mean_difference": 0.0, "mean_absolute_difference_as_percent_of_the_mean_size": 0.0, "mean_absolute_difference_in_changes_between_members_as_percent_of_their_mean_size": null}}}, {"quantity": "the lowest temperature at which the precursor by itself goes on depositing if its carbon can also become graphite with no barrier, in K", "methods_and_checks": ["Our own mean-field simulations of thermal ALD on one face of the film, every 25 °C from 50 to 650 °C, with rate constants from plane-wave DFT: rev-vdW-DF2's structures and vibrations, and each functional's single points. Doses are 10 Pa of the precursor for 2 s and 100 Pa of each co-reactant for 10 s. optB88-vdW is close kin to rev-vdW-DF2, and RPBE has no dispersion, which can give a molecule a false barrier to landing. The model has only the film's own surface and buries free carbon only where a quantity says so, so it can miss the decomposition that ends a real window. It assumes that by-products never return, so that an uphill cycle can run, that a dose of Si or B limits itself, and that just one layer of a compound film can react in a cycle, and mixes freely. It also assumes that H and a co-reactant's own species don't crowd the precursor's, though in DFT's layers they do. Many windows rest on that, so a note gives rev-vdW-DF2's value with shared crowding where it differs. Each cycle has its own list of steps, whose choice can change a carbon-bearing precursor's growth hundreds of times, and decide whether there is any. A full layer can jam, since a step's products need their whole size in it, which can give a false lack of growth. Growth can be very sensitive to those sizes: making one residue 7% smaller cut one cycle's a hundredfold, and giving fragments that differ only in H their own sizes, in place of one, moved some onsets by over 200 K, in several functionals alike. Growth counts as the film's where it's near its composition, the precursor doesn't go on depositing with its residues, and no one foreign solid stays favoured, with over one atom a nm² of its foreign elements on the face, through all the doses (in unlimited growth, the precursor's) of the last cycle, or of most of the last ones where they swing. One usually is after some dose, so a real film may be impure. Growth doesn't count as self-limited where a longer dose of the precursor, or of a co-reactant with Al or Zn, was found to raise the deposit steeply, to several layers. All four functionals put every checked deposition from a halide, a carbonyl or RuO4 too far uphill, by about half of its enthalpy's mean size, so a lack of growth, or etching, may be false even where they agree. This model missed our pass mark against published processes (70% of each outcome right, and temperatures within 50 K, better than guessing their median and 75% in order). So did an earlier version, whose cases guided its changes. It ran at its own doses, on flat faces, and is fitted to no case, but wasn't built blind to any. Growth counted, self-limited or not, at any temperature that the paper tried, unless one foreign solid stayed favoured. The figures are rev-vdW-DF2's. Its new cases are too few for a pass. Of 6 processes that grew the metal, it grew it in 3, but all of those are just old cases with one more dose. In 6 that grew an oxide or a nitride, it grew no metal, but nothing else either. For 7 precursors, its temperatures of decomposition were a mean 219 K from the published ones (42% of the absolute temperature; +162 K with its sign), or 120 K (23%; +40 K) if their carbon can become graphite, against 85 K for guessing their median. Many of the published ones are only upper bounds, and one is disputed. On the old cases, which are no test of the changes, it grew the metal in 19 of the 24 that did (RPBE in 4, and rev-vdW-DF2 in 2 if every adsorbate crowds every other), and wrongly in 3 of the 11 that didn't. It was off by 78 K (16%; +58 K) in 18 lowest reported temperatures of growth, against 47 K for guessing, and by 267 K (50%; +255 K) in 8 of decomposition, or 126 K (24%; +37 K) with graphite, against 86 K. Temperatures outside 50 to 650 °C count as those ends, and without graphite 9 of the 15 precursors didn't decompose below 650 °C. Most of the processes that grew the metal burn the ligands of Ru, Rh or Ir, and none confirms the model's growth from a chloride, or of a silicide or an aluminide. The model also missed our pass mark on published processes for Co, Cu, Ni, Pt, W and four nitrides, with no silicide or aluminide among them. They were listed beforehand, but the model was then changed after runs on closely related cycles, and a few weren't calculated. In rev-vdW-DF2 it grew the metal in 13 of 15 that did (7 if every adsorbate crowds every other, and 4 in RPBE), though two of those were only a Cu precursor's own decomposition. The count stayed at 13 until more of nitrogen's steps were added, which made it 14, but that came after these results had been seen, so the gain is no test. It grew the metal in just 2 of 12 more that had been set aside as poorer tests. It grew a conducting nitride in 2 of 10 that did, and only from 450 °C. Of 28 that gave an oxide, another nitride or nothing, it wrongly grew the conductor in 11 (4 with that crowding), and nothing in 14. With O₂ or O₃ as the only co-reactant, all 12 processes of Co, Cu, Ni and W really gave oxides, but it gave the metal in 7. It was off by a mean 122 K (23% of the absolute temperature; +89 K with its sign) in 11 lowest reported temperatures of growth, most of all on the nitrides, against 79 K for guessing their median. In 11 temperatures of decomposition, many only bounds and none on Cu or Ni, it was off by 264 K (51%; +264 K), or 135 K (26%; +84 K) with graphite, against 66 K. Those figures count as 650 °C the 2 that didn't grow below that, and the 7 that didn't decompose (1 with graphite)."], "members": [{"member": "RuAl(100)", "note": "No temperature can be given in rev-vdW-DF2, r²SCAN+rVV10 and optB88-vdW. As the precursor lands, a ligand already lets go of much of its hold on the metal, so its binding includes that, and its first barriers aren't those of the whole molecule. Whether a search finds such a form is partly chance, and can make similar precursors' binding differ by over 2 eV. The precursor's carbon has no sink in the model's main runs, so any that stays shuts the face, and limits the growth by assumption. A lack of deposition by the precursor alone, or a window's upper end, is therefore no sign that it's stable. In the other limit, if its carbon can also become graphite with no barrier, which may be too easy, the precursor alone still stops up to 650 °C in rev-vdW-DF2. Other residues, or fragments that don't reach bare C, can still shut the face, so that is no sign of stability either.", "RPBE": 898.0}, {"member": "RuAl(110)", "note": "No temperature can be given in RPBE. With shared crowding, 698 K. The precursor's carbon has no sink in the model's main runs, so any that stays shuts the face, and limits the growth by assumption. A lack of deposition by the precursor alone, or a window's upper end, is therefore no sign that it's stable. In the other limit, if its carbon can also become graphite with no barrier, which may be too easy, the precursor alone first goes on depositing at 450 °C in rev-vdW-DF2. Only bare C atoms and chains become graphite, so any other fragments can jam the face, and delay that by over 100 K.", "rev-vdW-DF2": 723.0, "r²SCAN+rVV10": 773.0, "optB88-vdW": 773.0}]}, {"quantity": "the width of the film's window of self-limited growth up to 400 °C, in K (25 for each temperature in it)", "methods_and_checks": ["Our own mean-field simulations of thermal ALD on one face of the film, every 25 °C from 50 to 650 °C, with rate constants from plane-wave DFT: rev-vdW-DF2's structures and vibrations, and each functional's single points. Doses are 10 Pa of the precursor for 2 s and 100 Pa of each co-reactant for 10 s. optB88-vdW is close kin to rev-vdW-DF2, and RPBE has no dispersion, which can give a molecule a false barrier to landing. The model has only the film's own surface and buries free carbon only where a quantity says so, so it can miss the decomposition that ends a real window. It assumes that by-products never return, so that an uphill cycle can run, that a dose of Si or B limits itself, and that just one layer of a compound film can react in a cycle, and mixes freely. It also assumes that H and a co-reactant's own species don't crowd the precursor's, though in DFT's layers they do. Many windows rest on that, so a note gives rev-vdW-DF2's value with shared crowding where it differs. Each cycle has its own list of steps, whose choice can change a carbon-bearing precursor's growth hundreds of times, and decide whether there is any. A full layer can jam, since a step's products need their whole size in it, which can give a false lack of growth. Growth can be very sensitive to those sizes: making one residue 7% smaller cut one cycle's a hundredfold, and giving fragments that differ only in H their own sizes, in place of one, moved some onsets by over 200 K, in several functionals alike. Growth counts as the film's where it's near its composition, the precursor doesn't go on depositing with its residues, and no one foreign solid stays favoured, with over one atom a nm² of its foreign elements on the face, through all the doses (in unlimited growth, the precursor's) of the last cycle, or of most of the last ones where they swing. One usually is after some dose, so a real film may be impure. Growth doesn't count as self-limited where a longer dose of the precursor, or of a co-reactant with Al or Zn, was found to raise the deposit steeply, to several layers. All four functionals put every checked deposition from a halide, a carbonyl or RuO4 too far uphill, by about half of its enthalpy's mean size, so a lack of growth, or etching, may be false even where they agree. This model missed our pass mark against published processes (70% of each outcome right, and temperatures within 50 K, better than guessing their median and 75% in order). So did an earlier version, whose cases guided its changes. It ran at its own doses, on flat faces, and is fitted to no case, but wasn't built blind to any. Growth counted, self-limited or not, at any temperature that the paper tried, unless one foreign solid stayed favoured. The figures are rev-vdW-DF2's. Its new cases are too few for a pass. Of 6 processes that grew the metal, it grew it in 3, but all of those are just old cases with one more dose. In 6 that grew an oxide or a nitride, it grew no metal, but nothing else either. For 7 precursors, its temperatures of decomposition were a mean 219 K from the published ones (42% of the absolute temperature; +162 K with its sign), or 120 K (23%; +40 K) if their carbon can become graphite, against 85 K for guessing their median. Many of the published ones are only upper bounds, and one is disputed. On the old cases, which are no test of the changes, it grew the metal in 19 of the 24 that did (RPBE in 4, and rev-vdW-DF2 in 2 if every adsorbate crowds every other), and wrongly in 3 of the 11 that didn't. It was off by 78 K (16%; +58 K) in 18 lowest reported temperatures of growth, against 47 K for guessing, and by 267 K (50%; +255 K) in 8 of decomposition, or 126 K (24%; +37 K) with graphite, against 86 K. Temperatures outside 50 to 650 °C count as those ends, and without graphite 9 of the 15 precursors didn't decompose below 650 °C. Most of the processes that grew the metal burn the ligands of Ru, Rh or Ir, and none confirms the model's growth from a chloride, or of a silicide or an aluminide. The model also missed our pass mark on published processes for Co, Cu, Ni, Pt, W and four nitrides, with no silicide or aluminide among them. They were listed beforehand, but the model was then changed after runs on closely related cycles, and a few weren't calculated. In rev-vdW-DF2 it grew the metal in 13 of 15 that did (7 if every adsorbate crowds every other, and 4 in RPBE), though two of those were only a Cu precursor's own decomposition. The count stayed at 13 until more of nitrogen's steps were added, which made it 14, but that came after these results had been seen, so the gain is no test. It grew the metal in just 2 of 12 more that had been set aside as poorer tests. It grew a conducting nitride in 2 of 10 that did, and only from 450 °C. Of 28 that gave an oxide, another nitride or nothing, it wrongly grew the conductor in 11 (4 with that crowding), and nothing in 14. With O₂ or O₃ as the only co-reactant, all 12 processes of Co, Cu, Ni and W really gave oxides, but it gave the metal in 7. It was off by a mean 122 K (23% of the absolute temperature; +89 K with its sign) in 11 lowest reported temperatures of growth, most of all on the nitrides, against 79 K for guessing their median. In 11 temperatures of decomposition, many only bounds and none on Cu or Ni, it was off by 264 K (51%; +264 K), or 135 K (26%; +84 K) with graphite, against 66 K. Those figures count as 650 °C the 2 that didn't grow below that, and the 7 that didn't decompose (1 with graphite)."], "members": [{"member": "RuAl(100)", "note": "As the precursor lands, a ligand already lets go of much of its hold on the metal, so its binding includes that, and its first barriers aren't those of the whole molecule. Whether a search finds such a form is partly chance, and can make similar precursors' binding differ by over 2 eV. The precursor's carbon has no sink in the model's main runs, so any that stays shuts the face, and limits the growth by assumption. A lack of deposition by the precursor alone, or a window's upper end, is therefore no sign that it's stable. In the other limit, if its carbon can also become graphite with no barrier, which may be too easy, the precursor alone still stops up to 650 °C in rev-vdW-DF2. Other residues, or fragments that don't reach bare C, can still shut the face, so that is no sign of stability either.", "rev-vdW-DF2": 0.0, "r²SCAN+rVV10": 0.0, "optB88-vdW": 0.0, "RPBE": 0.0}, {"member": "RuAl(110)", "note": "The precursor's carbon has no sink in the model's main runs, so any that stays shuts the face, and limits the growth by assumption. A lack of deposition by the precursor alone, or a window's upper end, is therefore no sign that it's stable. In the other limit, if its carbon can also become graphite with no barrier, which may be too easy, the precursor alone first goes on depositing at 450 °C in rev-vdW-DF2. Only bare C atoms and chains become graphite, so any other fragments can jam the face, and delay that by over 100 K.", "rev-vdW-DF2": 0.0, "r²SCAN+rVV10": 0.0, "optB88-vdW": 0.0, "RPBE": 0.0}], "agreement": {"margin": 25.0, "all methods but RPBE": {"on_each_member's_sign": {"agree": 0, "disagree": 0, "too_close_to_tell": 2}, "on_each_pair's_order": {"agree": 0, "disagree": 0, "too_close_to_tell": 1}}, "all methods": {"on_each_member's_sign": {"agree": 0, "disagree": 0, "too_close_to_tell": 2}, "on_each_pair's_order": {"agree": 0, "disagree": 0, "too_close_to_tell": 1}}, "r²SCAN+rVV10 against rev-vdW-DF2": {"on_each_member's_sign": {"agree": 0, "disagree": 0, "too_close_to_tell": 2}, "on_each_pair's_order": {"agree": 0, "disagree": 0, "too_close_to_tell": 1}, "mean_difference": 0.0, "mean_absolute_difference_as_percent_of_the_mean_size": null, "mean_absolute_difference_in_changes_between_members_as_percent_of_their_mean_size": null}, "optB88-vdW against rev-vdW-DF2": {"on_each_member's_sign": {"agree": 0, "disagree": 0, "too_close_to_tell": 2}, "on_each_pair's_order": {"agree": 0, "disagree": 0, "too_close_to_tell": 1}, "mean_difference": 0.0, "mean_absolute_difference_as_percent_of_the_mean_size": null, "mean_absolute_difference_in_changes_between_members_as_percent_of_their_mean_size": null}, "RPBE against rev-vdW-DF2": {"on_each_member's_sign": {"agree": 0, "disagree": 0, "too_close_to_tell": 2}, "on_each_pair's_order": {"agree": 0, "disagree": 0, "too_close_to_tell": 1}, "mean_difference": 0.0, "mean_absolute_difference_as_percent_of_the_mean_size": null, "mean_absolute_difference_in_changes_between_members_as_percent_of_their_mean_size": null}}}]}